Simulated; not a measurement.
{"formula": "Ra2CdRuO6", "space_group": "Fm-3m", "property": "a calculation that gave no result", "of": {"calculation": "a metal's optical spectrum", "settings": {"wavelength": 633, "thickness": 10, "windows": true}}, "method": {"name": "a metal's optical spectrum, for the crystal as relaxed in r²SCAN", "program": "dft"}, "notes": ["The remaining notes are on the crystal's structure and ground state.", "Nearly all the compounds of Ra from which the hull is built are copies of like elements' compounds, so a missing competing phase is likelier than usual.", "Without a U, r²SCAN can turn an insulating oxide or halide with moments into a metal.", "The magnetic orders were compared without spin–orbit coupling, which is strong on Ru, and can change which is lowest.", "r²SCAN can give a metal moments that are too large, or that the real one lacks, and can choose the wrong order."], "caution": "The crystal's structure or ground state is in some doubt; see the notes after the results.", "structure": {"cell": {"a": 8.399}, "sites": [["Ra", "8c", 0.25, 0.25, 0.25], ["Cd", "4a", 0, 0, 0], ["Ru", "4b", 0.5, 0.5, 0.5], ["O", "24e", 0.2708, 0, 0]], "relaxed_in": "r²SCAN", "starting_structure": "a guess, made by putting other elements into another crystal's structure, with its cell estimated from like compounds, by learned potentials and a fit to DFT's volumes"}, "ground_state": {"method": "r²SCAN", "program": "dft", "energy_above_hull_meV_per_atom": 0, "magnetic_order": "antiferromagnetic", "kind_of_order_is_decided_in_this_method": false}, "notes_on_the_results": {"notes": ["It was stopped before it finished.", "The remaining notes are on the crystal's structure and ground state.", "The crystal's relaxation began in space group C2/m with 10 atoms in the primitive cell, and ended within 0.03 Å of the higher symmetry of space group Fm-3m.", "The magnetic order is undecided, since the lowest states are too close to rank with confidence."]}, "run_times": {"this_calculation": ["r²SCAN single point with independent-particle optics, unfinished (20 atoms, 288 k-points, 121 empty bands, spin-polarised): 5.0 h on 16 vCPUs (Intel Xeon)."]}}